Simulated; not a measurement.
{"formula": "LaZn3Al", "space_group": "Cmme", "property": "plasma frequency and Fermi velocity", "method": {"name": "r²SCAN", "program": "The DFT code and BoltzTraP2 26.3.1", "known_error": "In our tests on 28 metals, its plasma frequencies missed the measured ones by 13% in the median and were mostly too high, most of all in the magnets Fe and FeSn, at 1.7 and 2.6 times the measured."}, "notes": ["BoltzTraP2 interpolated the bands from 3366 irreducible k-points. The sums over the Fermi surface are at 300 K, without spin–orbit coupling. The plasma frequency is Drude's, unscreened. All electrons are taken to have one mean free path λ, which isn't calculated. Correlations that make electrons heavier are left out."], "caution": "The crystal's structure or ground state is in some doubt; see the notes after the results.", "structure": {"cell": {"a": 6.064, "b": 10.702, "c": 6.039}, "sites": [["La", "4g", 0, 0.25, 0.2504], ["Zn", "4a", 0.25, 0, 0], ["Zn", "8m", 0, 0.1333, 0.7548], ["Al", "4b", 0.25, 0, 0.5]], "relaxed_in": "r²SCAN", "starting_structure": "a guess, made by putting other elements into another crystal's structure, and relaxing or resizing it with learned potentials"}, "values": {"plasma_frequency_eV": 4.71, "rms_fermi_velocity_1e5_m_per_s": 5.89, "resistivity_times_mean_free_path_1e-16_ohm_m2": 14.5, "lowest_plasma_frequency_eV": 4.41, "highest_plasma_frequency_eV": 5.0, "resistivity_times_mean_free_path_along_best_axis_1e-16_ohm_m2": 13.7, "resistivity_times_mean_free_path_along_worst_axis_1e-16_ohm_m2": 16.0}, "ground_state": {"method": "r²SCAN", "program": "dft", "energy_above_hull_meV_per_atom": 1, "magnetic_order": "none"}, "notes_on_the_results": {"notes": ["The plasma frequency is 5.00 eV along c, 4.71 along b and 4.41 along a, with a root mean square of 4.71. On their own k-mesh, these sums have 0.48 states per eV and atom at the Fermi level.", "The resistivity times λ is 13.7 × 10⁻¹⁶ Ω m² along c, 14.1 along b and 16.0 along a, with a harmonic mean of 14.5.", "The remaining notes are on the crystal's structure and ground state.", "Learned potentials relaxed some other structures of this formula and put them higher, and DFT didn't calculate them, so one may still be lower."]}, "run_times": {"this_property": ["r²SCAN single point with band energies, 10 runs (10 atoms, 240 k-points): from 10 s (bands at 84 k-points) to 46 s (bands at 1,683 k-points) on 16 vCPUs, summing to 3.3 min.", "BoltzTraP2, band interpolation and Boltzmann transport, 4 runs (10 atoms, 6 bands): from 4 s (84 irreducible k-points) to 8 s (1,184 irreducible k-points) on 4 vCPUs (AMD EPYC), summing to 22 s.", "BoltzTraP2, band interpolation and Boltzmann transport (10 atoms, 6 bands, 3,366 irreducible k-points): 36 s on 32 vCPUs (Intel Xeon).", "Together these used 73 vCPU-minutes."]}}